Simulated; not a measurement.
{"material": "R-3 CrGeTe₃(0001) on P-3m1 La₂O₃(0001)", "family": "junctions of semiconductors and insulators", "design": {"substrate": "La2O3", "film": "CrGeTe3", "fit": 1}, "method": "One abrupt interface between two stoichiometric slabs in vacuum, at 0 K, with the film strained to the substrate. Indices are on the axes of each space group's standard setting. Each crystal was relaxed beforehand in r²SCAN+rVV10 in VASP. The learned potential PET-MAD ranked its faces and endings, and with D3 chose the arrangement, and but for magnetic metals and some other magnets set the film's thinning and inner displacements and each slab's far face, which DFT holds as they are. r²SCAN+rVV10 in our DFT code (PAW, 480 eV, dipole correction) relaxed up to 6 Å on each side of the interface, and the same atoms of each slab alone, for up to three pairs of endings. The values are those of the pair with the highest work of separation less the cost of its two cuts, which is the potential's less what the bare slabs gain in DFT. Band edges are those of the unstrained bulk crystals in HSE06, plus any spin–orbit shift, lined up by the atoms' potentials in each slab's middle, and followed to the interface along any field there. The spin–orbit shifts of CrGeTe₃ are HSE06's own, on that build. They're how far the whole zone's edges move, against the mean potential, when the coupling is turned on. The spin–orbit shifts of La₂O₃ are from r²SCAN in VASP.", "check_against_measurements": {"summary": "The valence offsets were compared with published measurements on 103 pairs, whatever face was measured, and the conduction offsets on 40, many of them derived from measured gaps. They were 0.91 and 0.93 eV off (root mean square). Half of the valence offsets were within 0.38 eV, but 19 missed by over 1 eV, and the worst by 3.9 eV. Sorted afterwards, those with a face that is said to be made neutral by a partly filled plane, or with a warning of a field, did no better than predicting no change, and those with a gap of over 6 eV were about 1.2 eV off. The work and the dipole are unchecked. About a fifth of the library was added after this comparison: most of its magnets, ordered alloys and semimetals, every crystal of over 24 atoms, and those with Pr, Nd or a noble gas.", "properties": {"valence offset": {"bar": "missed, with a mean error in a change of 0.92 eV, against a bar of 0.35 and 1.76 for predicting no change", "least_change_taken_as_resolved": "0.95 eV"}, "conduction offset": {"bar": "missed, with a mean error in a change of 0.70 eV, against a bar of 0.35 and 1.42 for predicting no change", "least_change_taken_as_resolved": "0.95 eV"}}}, "known_limit": "Our DFT code often warns that a k-mesh, which is shifted off Γ, lacks the crystal's symmetry. For 107 bulk crystals with that warning, the HSE06 gaps were within 0.1 eV of VASP's. Its effect on the slabs is untested.", "warnings": ["HSE06 can miss a magnet's gap by over 1 eV. It makes those of iron(III)'s and chromium(III)'s oxides too wide, and those of manganese(II)'s compounds too narrow.", "Nothing tests how far the two crystals would react in time, or whether this interface could be grown. Other faces, endings or oxygen contents can give very different values."], "caution": "Some of these results are doubtful; see the notes after them.", "substrate": {"formula": "La2O3", "space_group": "P-3m1", "lattice_lengths_A": [3.924, 3.924, 6.077], "face": "(0001)", "cells_in_the_ending": 1, "outer_planes_before_relaxing": "O, La at 0.7 Å, O at 2.1 Å", "on_the_relaxed_bare_face": "each element's outermost atom lies at a depth of 0.0 Å for O and 0.6 Å for La", "hse06_gap_eV": 5.27, "r2scan_rvv10_gap_without_spin_orbit_coupling_eV": 4.18, "spin_orbit_coupling_included": true, "bare_ionisation_energy_eV": 6.37, "bare_electron_affinity_eV": 1.09}, "film": {"formula": "CrGeTe3", "space_group": "R-3", "lattice_lengths_A": [6.875, 6.875, 20.793], "face": "(0001)", "cells_in_the_ending": 1, "outer_planes_before_relaxing": "Te₃, Ge at 0.5 Å, Cr₂ at 1.7 Å, Ge at 2.9 Å", "on_the_relaxed_bare_face": "each element's outermost atom lies at a depth of 0.0 Å for Te, 0.6 Å for Ge and 1.7 Å for Cr", "note": "The lattice lengths are the unstrained crystal's, and the bare levels the strained film's.", "hse06_gap_eV": 0.55, "r2scan_rvv10_gap_without_spin_orbit_coupling_eV": 0.65, "spin_orbit_coupling_included": true, "bare_ionisation_energy_eV": 5.08, "bare_electron_affinity_eV": 4.52}, "fit": "1 cell of CrGeTe₃(0001) on 3 of La₂O₃(0001), with [1-210] along [1-100], in 40.0 Å² and 85 atoms; the film is strained by −1.1% and −1.1% in the plane and +1.3% along its normal", "values": {"valence_offset_eV": 1.19, "conduction_offset_eV": -3.53, "work_of_separation_J_per_m2": 0.43, "shortest_distance_across_A": 3.36, "interface_dipole_eV": -0.1, "alignment": "straddling (type I), with the lower conduction edge in CrGeTe₃ and the higher valence edge in CrGeTe₃"}, "standard_errors": {}, "definitions": {"valence_offset_eV": "The film's valence edge less the substrate's.", "conduction_offset_eV": "The film's conduction edge less the substrate's.", "work_of_separation_J_per_m2": "The energy to part the interface into two relaxed slabs, with the film still strained.", "shortest_distance_across_A": "The shortest distance between an atom of the substrate and one of the film.", "interface_dipole_eV": "How far joining raises the film's levels against the substrate's, from where a common vacuum level puts them."}, "search": ["the learned potential PET-MAD, with D3's dispersion, relaxed 32 placings, and has a work of separation of 0.57 J/m² for this one", "La₂O₃ ends, before relaxing and in one cell of its face, in O, La at 0.7 Å, O at 2.1 Å", "CrGeTe₃ ends, before relaxing and in one cell of its face, in Te₃, Ge at 0.5 Å, Cr₂ at 1.7 Å, Ge at 2.9 Å", "the potential has no spin, and was given Al in place of Cr", "in the search, magnetic CrGeTe₃ kept its bulk's structure throughout"], "other_endings": [], "bonding": "shortest distance across 3.36 Å (Ge–O, the film's atom first); contacts within 1.17 times their covalent radii and 0.7 Å of both atoms' shortest: Te–La 7.5 per nm² at 3.61 Å", "magnetism": ["bulk CrGeTe₃ is ferromagnetic, with 3.3 µB on Cr and 3.0 µB for each formula unit, which came lowest from 8 collinear starts in VASP's r²SCAN before it was relaxed, though another nearly ties with it; longer and non-collinear orders weren't tried, and the real crystal's may differ", "in our DFT code's spheres, which differ from VASP's, its magnetic atoms nearest the interface have 3.2 µB on Cr, against 3.2 µB on Cr at the bare face; inside the slab they have 3.2 µB on Cr", "CrGeTe₃'s spin–orbit shifts are for one arbitrary direction of its spins", "with spins started as in the bulk, the joined cell has 24.0 µB, and its parts 24.0"], "moments_of_the_structures_atoms_bohr_magnetons": [-0.0, 0.0, -0.0, 0.0, -0.0, -0.0, 0.0, 0.0, 0.0, 0.0, -0.0, 0.0, -0.0, -0.0, -0.01, -0.0, 0.0, -0.0, 0.0, -0.0, -0.0, 0.0, 0.0, 0.0, 0.0, -0.0, 0.0, -0.0, -0.0, -0.01, -0.0, 0.0, -0.0, 0.0, -0.0, -0.0, 0.0, 0.0, 0.0, 0.0, -0.0, 0.0, -0.0, -0.0, -0.01, -0.09, -0.09, -0.09, 0.03, 3.19, 3.18, 0.03, -0.09, -0.09, -0.09, -0.09, -0.09, -0.09, 0.03, 3.18, 3.18, 0.03, -0.09, -0.09, -0.09, -0.09, -0.09, -0.09, 0.03, 3.18, 3.18, 0.03, -0.09, -0.09, -0.09, -0.09, -0.09, -0.09, 0.03, 3.16, 3.16, 0.03, -0.09, -0.08, -0.09], "structure": {"cell_A": [[0.0, 6.797, 0.0], [-5.886, -3.398, 0.0], [0.0, 0.0, 57.6]], "symbols": "O La O La O O La O La O O La O La O O La O La O O La O La O O La O La O O La O La O O La O La O O La O La O Te Te Te Ge Cr Cr Ge Te Te Te Te Te Te Ge Cr Cr Ge Te Te Te Te Te Te Ge Cr Cr Ge Te Te Te Te Te Te Ge Cr Cr Ge Te Te Te", "substrate_atoms": 45, "positions_from_the_learned_potential_A": [[-3.93, 2.26, 6.82], [-1.96, 1.13, 7.45], [-3.92, 0.01, 8.98], [-3.93, 2.26, 10.48], [-1.96, 1.13, 11.15], [-3.92, 2.27, 12.92], [-1.96, 1.13, 13.57], [-3.92, 0.0, 15.06], [-3.92, 2.27, 16.55], [-1.96, 1.13, 17.21], [-3.95, 2.28, 18.97], [-1.97, 1.13, 19.66], [-3.86, 0.06, 21.11], [-3.9, 2.25, 22.67], [-1.96, 1.13, 23.36], [-0.0, 2.26, 6.82], [-3.93, 4.53, 7.45], [-5.88, -3.39, 8.98], [-0.0, 2.26, 10.48], [-3.92, 4.53, 11.15], [-0.0, 2.27, 12.92], [-3.92, -2.27, 13.57], [0.0, 0.0, 15.06], [-0.0, 2.27, 16.55], [-3.92, -2.27, 17.21], [-5.86, -1.12, 18.96], [-3.93, -2.27, 19.67], [-0.07, 0.04, 21.11], [-0.03, 2.26, 22.67], [-3.92, -2.26, 23.17], [-1.96, 5.66, 6.82], [-0.0, 4.53, 7.45], [-1.96, 3.4, 8.98], [-1.96, 5.66, 10.48], [-5.88, 1.13, 11.15], [-1.96, 5.66, 12.92], [-0.0, 4.53, 13.57], [-1.96, 3.4, 15.06], [-1.96, 5.66, 16.55], [-0.0, 4.53, 17.21], [-1.97, 5.64, 18.97], [-0.0, 4.53, 19.67], [-1.95, 3.32, 21.12], [-1.96, -1.1, 22.67], [-0.0, 4.54, 23.2], [-1.93, 3.66, 50.78], [-5.67, 3.28, 50.78], [-4.13, -0.09, 50.78], [-1.95, 1.15, 50.24], [-3.91, -2.25, 49.06], [-5.87, 1.15, 49.01], [-1.95, 1.15, 47.83], [-1.97, 5.44, 47.29], [-4.11, 2.42, 47.29], [-5.65, -1.01, 47.29], [-3.89, 0.26, 43.76], [-1.75, 3.28, 43.76], [-0.2, -0.09, 43.76], [-3.91, -2.25, 43.22], [-5.87, 1.15, 42.04], [-1.95, 1.15, 41.99], [-3.91, -2.25, 40.81], [-3.93, 2.04, 40.27], [-0.18, 2.42, 40.27], [-1.73, 5.78, 40.27], [-5.85, -3.14, 36.75], [-3.71, -0.12, 36.75], [-2.17, 3.31, 36.75], [-5.87, 1.15, 36.2], [-1.95, 1.15, 35.02], [-3.91, -2.25, 34.98], [-5.87, 1.15, 33.79], [-0.0, 2.04, 33.25], [-2.15, -0.98, 33.25], [-3.69, 2.38, 33.25], [-1.93, 3.66, 29.73], [-5.67, 3.28, 29.73], [-4.13, -0.09, 29.73], [-1.95, 1.15, 29.19], [-3.91, -2.25, 28.0], [-5.87, 1.15, 27.96], [-1.95, 1.15, 26.77], [-1.97, 5.44, 26.23], [-4.11, 2.42, 26.23], [-5.65, -1.01, 26.23]], "relaxed_positions_A": [[-3.93, 2.26, 6.82], [-1.96, 1.13, 7.45], [-3.92, 0.01, 8.98], [-3.93, 2.26, 10.48], [-1.96, 1.13, 11.15], [-3.92, 2.27, 12.92], [-1.96, 1.13, 13.57], [-3.92, 0.0, 15.06], [-3.92, 2.27, 16.55], [-1.96, 1.13, 17.21], [-3.94, 2.28, 19.0], [-1.96, 1.13, 19.65], [-3.87, 0.04, 21.14], [-3.9, 2.25, 22.64], [-1.96, 1.13, 23.38], [-0.0, 2.26, 6.82], [-3.93, 4.53, 7.45], [-5.88, -3.39, 8.98], [-0.0, 2.26, 10.48], [-3.92, 4.53, 11.15], [0.0, 2.27, 12.92], [-3.92, -2.27, 13.57], [0.0, 0.0, 15.06], [0.0, 2.27, 16.55], [-3.92, -2.27, 17.21], [-5.87, -1.12, 19.0], [-3.92, -2.27, 19.66], [-0.06, 0.03, 21.14], [-0.02, 2.26, 22.64], [-3.92, -2.26, 23.17], [-1.96, 5.66, 6.82], [-0.0, 4.53, 7.45], [-1.96, 3.4, 8.98], [-1.96, 5.66, 10.48], [-5.88, 1.13, 11.15], [-1.96, 5.66, 12.92], [0.0, 4.53, 13.57], [-1.96, 3.4, 15.06], [-1.96, 5.66, 16.55], [0.0, 4.53, 17.21], [-1.96, 5.65, 19.0], [0.0, 4.53, 19.66], [-1.95, 3.33, 21.14], [-1.96, -1.11, 22.64], [0.0, 4.53, 23.2], [-1.93, 3.65, 50.76], [-5.67, 3.28, 50.76], [-4.13, -0.09, 50.76], [-1.95, 1.15, 50.22], [-3.91, -2.25, 49.04], [-5.87, 1.15, 48.99], [-1.95, 1.15, 47.81], [-1.97, 5.44, 47.27], [-4.11, 2.42, 47.27], [-5.65, -1.01, 47.27], [-3.89, 0.26, 43.74], [-1.75, 3.28, 43.74], [-0.2, -0.09, 43.74], [-3.91, -2.25, 43.2], [-5.87, 1.15, 42.02], [-1.95, 1.15, 41.98], [-3.91, -2.25, 40.79], [-3.93, 2.04, 40.25], [-0.18, 2.42, 40.25], [-1.73, 5.78, 40.25], [-5.85, -3.14, 36.73], [-3.71, -0.12, 36.73], [-2.17, 3.31, 36.73], [-5.87, 1.15, 36.19], [-1.95, 1.15, 35.0], [-3.91, -2.25, 34.96], [-5.87, 1.15, 33.77], [-0.0, 2.04, 33.23], [-2.15, -0.98, 33.23], [-3.69, 2.38, 33.23], [-1.94, 3.65, 29.71], [-5.67, 3.28, 29.71], [-4.13, -0.1, 29.71], [-1.95, 1.14, 29.13], [-3.91, -2.25, 27.99], [-5.88, 1.14, 27.97], [-1.95, 1.14, 26.74], [-1.96, 5.42, 26.24], [-4.14, 2.41, 26.24], [-5.65, -1.0, 26.24]], "largest_force_eV_per_A": 0.02}, "notes_on_the_results": {"warnings": ["The comparison with measurements had no search of the whole zone, and took every spin–orbit shift from r²SCAN, so it doesn't test how the edges of CrGeTe₃ are found here."]}, "run_times": ["structure search with the learned potential PET-MAD and D3 (85 atoms): 79 s on 16 vCPUs (Intel Xeon).", "r²SCAN+rVV10 potentials and edges of a bulk crystal in our DFT code, 2 runs (5 to 10 atoms): 6 to 16 s each on 16 vCPUs (AMD EPYC).", "HSE06 band edges of a bulk crystal in our DFT code, 2 runs (5 to 10 atoms): 7 to 57 s each on 16 vCPUs (AMD EPYC, Intel Xeon).", "r²SCAN+rVV10 relaxation of a slab in our DFT code, 3 runs (40 to 85 atoms): 53 to 1,166 s each on 16 vCPUs (AMD EPYC).", "r²SCAN+rVV10 single point of a slab in our DFT code, 3 runs (40 to 85 atoms): 18 to 418 s each on 16 vCPUs (AMD EPYC, Intel Xeon).", "HSE06 band edges of La₂O₃, at listed points and over the zone, in our DFT code (5 atoms): 16 s on 16 vCPUs (Intel Xeon).", "HSE06 band edges of CrGeTe₃, at listed points and over the zone, in our DFT code (10 atoms): 70 s on 16 vCPUs (AMD EPYC).", "HSE06 band edges of CrGeTe₃ over the zone, without and with spin–orbit coupling, each started from r²SCAN, in our DFT code (10 atoms): 4,321 s on 16 vCPUs (Intel Xeon)."]}